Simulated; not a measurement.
{"reaction": "Mo(CH2CHCH2)Cp(CO)2 + HI → Mo(CH2CHCH2)I(CO)2 + CpH", "what": "Protolysis in the gas: the I of HI takes the place of Cp on Mo, and that leaves with its H.", "abbreviations": {"CpH": "cyclopentadiene, C5H6", "Cp": "cyclopentadienyl, C5H5", "CH2CHCH2": "allyl"}, "about": "One reaction of two uncharged molecules in the gas. The first is a precursor for atomic layer or chemical vapour deposition, a fragment of one or the product of its earlier exchanges, and the other a co-reactant, etchant, by-product or radical that it may meet. Such reactions run where doses overlap, and are only analogues of those on a surface. The reaction was listed by rule, so the same pair may react faster in another way, and its molecules may never have been made. Each is taken as a monomer, though some, such as BH3 and many of Al's, dimerise. Formulas show which atoms are joined, and no multiple bonds.", "method": {"program": "PySCF 2.15.1, in Gaussian basis sets with density fitting. Elements beyond Kr have scalar-relativistic core potentials, and lighter ones no relativity.", "search": "The learned potential OrbMol-v2 searched each molecule's shapes, conformers and spins. It sought the path from random guesses with the bonds half made, and by drawing the free molecules together, and followed each saddle down on both sides. Isomers of one complex are taken to interconvert freely.", "structures": "The lowest few forms of each molecule and the lowest path's saddles were relaxed in ωB97X-D3(BJ), in def2-TZVP with def2-SVP on C and H. So were that path's intermediates, and the reactants' complex and the deepest one where the potential binds them by over 34 kJ/mol, in one whole spin. That functional also gave the harmonic vibrations (by finite differences), the dipoles, the Mayer bond orders and the Hirshfeld charges, whose free atoms are spherical, spin-restricted Hartree–Fock ones.", "energies": "Single points on those structures in def2-TZVPD, with no counterpoise correction. ωB97M-V is the main method, and each molecule has the spin that is lowest in it. Open shells are unrestricted, and so is a singlet saddle, pair's complex or molecule with a partly filled d shell, where ωB97X-D3(BJ) finds that lower. Those states were tested for stability only in that functional, from which the others start. The d⁰ molecules of Cr, Ru and Os were tested too, unless a doubt says otherwise, but are taken as open shells only where all four functionals prefer that by 8 kJ/mol or more, since exact exchange favours it. Other singlet molecules are restricted and untested. r²SCAN has no exact exchange, and usually puts barriers too low. Spin–orbit coupling is left out, but for the levels of free O, OH and halogen atoms, which are from separate first-order PBE0 runs in our DFT code.", "thermal_terms": "Ideal gases at 1 bar, of rigid rotors with unscaled harmonic vibrations, each in one conformer. The entropy of modes under about 100 cm⁻¹ is damped by Grimme's formula. All the methods share these terms."}, "known_errors": ["Against measurements on small molecules, ωB97M-V missed three of our five marks. Its reaction enthalpies are off by 7 kJ/mol on average (8%) in 27 cases with no transition metal, which passed, and by 20 (24%) in 14 with one, which missed. Its 16 rates of abstraction are off threefold on average, which passed. Its 12 other rates are off twentyfold, and their changes between like cases by 106%, which missed. The worst are its only two of transition metals: Ti(NMe2)4 with NH3 is ten million times too slow, for no known reason, and Fe(CO)4 with H2, which changes spin, 20,000 times too fast. Its 20 activation energies are off by 7 kJ/mol (42%), which missed. In that order CCSD(T), which lacks that Ti case, is off by 6%, 16%, elevenfold, eightfold and 21%. Four more cases have no calculated rate. Nearly all the rates are of silanes and germanes, and none is of Mo, W, Ru, Rh or Ir, nor of an exchange between centres, a silylation, an addition to an oxo or a transfer of O.", "In 47 random cases with a rate, most of them small, a separate search from other random starts gave one over ten times higher in 1 (2%), by 300,000 times, and over ten times lower in 2.", "DFT refines only the potential's lowest saddle for a stage, unless that fails. "], "molecules": {"Mo(CH2CHCH2)Cp(CO)2": {"spin": "singlet", "reacting_bonds": ["Mo–C 2.29 Å, order 0.44; summed over that group's 5 donor atoms, 1.94"], "charges_e": ["Mo +0.38"], "dipole_D": 3.95, "symmetry_number": 1}, "HI": {"spin": "singlet", "reacting_bonds": ["H–I 1.61 Å, order 0.99"], "dipole_D": 0.51, "symmetry_number": 1}, "Mo(CH2CHCH2)I(CO)2": {"spin": "singlet", "reacting_bonds": ["Mo–I 2.60 Å, order 1.07"], "charges_e": ["Mo +0.42"], "dipole_D": 4.2, "symmetry_number": 1}, "CpH": {"spin": "singlet", "reacting_bonds": ["H–C 1.11 Å, order 0.92"], "dipole_D": 0.49, "symmetry_number": 2}}, "reaction_enthalpy_at_298_K_kJ_mol": {"ωB97M-V": 109.5, "PW6B95-D3(BJ)": 102.7, "PBE0-D3(BJ)": 94.7, "r²SCAN-D4": 91.9, "range": "17.6 kJ/mol, 18% of their mean size", "signs": "agree"}, "of_which_zero_point_kJ_mol": 7.1, "reaction_entropy_at_298_K_J_mol_K": 46.1, "ωB97M-V_reaction_free_energy_at_1_bar_kJ_mol": {"100 °C": 92.3, "200 °C": 88.0, "300 °C": 83.8, "400 °C": 79.8}, "paths": [{"whole_spin": "singlet", "tries": 208, "path": "The lowest found, which DFT didn't confirm whole, so it has no rate. A lower one may exist.", "stages": [{"saddle_between": "the reactants' complex and an intermediate that of the reacting bonds has only the old Mo–C and the new H–C, by descents in DFT", "imaginary_mode_cm-1": "224i", "enthalpy_over_the_free_reactants_at_298_K_kJ_mol": {"ωB97M-V": 94.6, "PW6B95-D3(BJ)": 81.8, "PBE0-D3(BJ)": 75.2, "r²SCAN-D4": 73.1, "range": "21.5 kJ/mol, 26% of their mean size", "signs": "agree"}, "of_which_zero_point_kJ_mol": 2.0, "entropy_at_298_K_J_mol_K": -149.1, "parting": ["Mo–C 2.27 Å, order 0.47; summed over that group's 5 donor atoms, 2.19", "H–I 2.25 Å, order 0.41"], "forming": ["Mo–I 4.06 Å, order 0.07", "H–C 1.33 Å, order 0.46"], "other_bonds_between_the_two": ["Mo–H 2.12 Å, order 0.17"], "charge_on_the_first_reactants_atoms_e": 0.49, "structure_Å": "Mo 0.00 0.00 0.00; C -0.74 2.13 -0.52; H -0.75 2.26 -1.61; H -1.62 2.49 0.03; C 0.49 2.15 0.17; H 0.50 2.43 1.23; C 1.62 1.58 -0.47; H 2.55 1.47 0.08; H 1.74 1.69 -1.55; C -0.08 -0.66 2.21; H -0.40 -0.53 3.25; C 1.32 -0.49 1.78; H 1.99 0.26 2.20; C 1.64 -1.42 0.78; H 2.61 -1.54 0.29; C 0.47 -2.23 0.53; H 0.40 -3.04 -0.19; C -0.55 -1.77 1.36; H -1.57 -2.16 1.39; C -1.95 -0.01 -0.55; O -3.05 -0.04 -0.86; C 0.39 -0.40 -1.89; O 0.65 -0.68 -2.97; I -2.12 1.98 2.84; H -0.78 0.43 1.92"}], "lowest_complexes_found": [{"what": "the products' complex", "enthalpy_over_the_free_reactants_at_298_K_kJ_mol": {"ωB97M-V": 14.2, "PW6B95-D3(BJ)": 9.1, "PBE0-D3(BJ)": 10.8, "r²SCAN-D4": 19.2, "range": "10.1 kJ/mol, 76% of their mean size", "signs": "agree"}, "entropy_at_298_K_J_mol_K": -151.5, "parting": ["Mo–C 2.25 Å, order 0.58; summed over that group's 5 donor atoms, 2.46", "H–I 2.69 Å, order 0.00"], "forming": ["Mo–I 2.86 Å, order 0.86", "H–C 1.09 Å, order 0.95"], "charge_on_the_first_reactants_atoms_e": 0.27}]}], "doubts": ["Some of these results are doubtful; see the notes after them."], "notes_on_the_results": {"doubts": ["In DFT the singlet path stops at an intermediate, and the rest of the way wasn't followed, so a higher saddle may have been missed."]}, "run_times": ["search over shapes, conformers and spins, with the learned potential OrbMol-v2, 4 runs (2 to 23 atoms): 7 to 249 s each on 4 vCPUs (AMD EPYC, Intel Xeon).", "ωB97X-D3(BJ) relaxations and vibrations, and single points in four functionals, in PySCF (23 atoms): 2,942 s on 8 vCPUs (Intel Xeon).", "ωB97X-D3(BJ) relaxations and vibrations, and single points in four functionals, in PySCF, 2 runs (2 to 11 atoms): 11 to 154 s each on 4 vCPUs (AMD EPYC).", "ωB97X-D3(BJ) relaxations and vibrations, and single points in four functionals, in PySCF (14 atoms): 2,492 s on 16 vCPUs (AMD EPYC).", "search for a reaction's path, with the learned potential OrbMol-v2, 2 runs (25 atoms): 1,627 to 1,912 s each on 16 vCPUs (AMD EPYC).", "ωB97X-D3(BJ) saddle search and vibrations, and single points in four functionals, in PySCF (25 atoms): 6,156 s on 16 vCPUs (AMD EPYC).", "ωB97X-D3(BJ) relaxation of a complex, its vibrations, and single points in four functionals, in PySCF (25 atoms): 3,625 s on 16 vCPUs (AMD EPYC)."]}